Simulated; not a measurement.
{"material": "Fm-3m Ag(100) on I4mm Pb₂ZrTiO₆(110) [perovskite (100)]", "family": "metals on semiconductors and insulators", "design": {"substrate": "Pb2ZrTiO6", "film": "Ag", "fit": 1}, "method": "One abrupt interface between two stoichiometric slabs in vacuum, at 0 K, with the film strained to the substrate. Indices are on the axes of each space group's standard setting. Each crystal was relaxed beforehand in r²SCAN+rVV10 in VASP. The learned potential PET-MAD ranked its faces and endings, and with D3 chose the arrangement, and but for magnetic metals and some other magnets set the film's thinning and inner displacements and each slab's far face, which DFT holds as they are. r²SCAN+rVV10 in our DFT code (PAW, 480 eV, dipole correction) relaxed up to 6 Å on each side of the interface, and the same atoms of each slab alone, for up to three pairs of endings. The values are those of the pair with the highest work of separation less the cost of its two cuts, which is the potential's less what the bare slabs gain in DFT. Band edges are those of the unstrained bulk crystals in HSE06, plus any spin–orbit shift, lined up by the atoms' potentials in each slab's middle, and followed to the interface along any field there. The spin–orbit shifts of Pb₂ZrTiO₆ are HSE06's own, on that build. They're how far the whole zone's edges move, against the mean potential, when the coupling is turned on.", "check_against_measurements": {"summary": "The barriers were compared with published measurements on 249 pairs, whatever face was measured and with a pair's two barriers related by its measured gap, and were 0.45 eV off for electrons and 0.53 for holes (root mean square), with the largest misses on wide gaps. Their differences between two substrates under one metal beat predicting none, though for electrons only narrowly without the gaps of over 5 eV, but those between two metals on one substrate didn't: they were 0.44 eV off against 0.38, though 70% of those measured at 0.2 eV or more had the right sign. The works were compared with those of 62 pairs, mostly from liquid drops on ceramics or glass and then raised by 28% (the median by which the solid metals' calculated surface energies exceed their liquids' measured surface tensions), and were 0.76 J/m² too high on average, most of all on nitrides, SiC and diamond, and their differences were worse than predicting none (1.04 against 0.54 J/m²). The dipole is unchecked. Where two metals' barriers were calculated to differ by 0.65 eV or more, the measured difference was typically a third of that, so a ranking of metals is the calculation's, and may not hold in real contacts. The 25 electron barriers that were calculated at 0.6 eV or less, with 1.5 eV or more for holes, were 0.5 eV too low on average. About a fifth of the library was added after this comparison: most of its magnets, ordered alloys and semimetals, every crystal of over 24 atoms, and those with Pr, Nd or a noble gas. Eleven electron barriers with those metals, seven of them Cr's, were then 0.77 eV off, or 0.43 without Cr on BN, which was 2.2 eV too low. Three more were stopped unfinished.", "properties": {"electron barrier": {"bar": "missed, with an error in a change of substrate of 0.63 eV, against a bar of 0.40 and 1.31 for predicting no change", "least_change_taken_as_resolved": "0.65 eV"}, "hole barrier": {"bar": "missed, with an error in a change of substrate of 0.80 eV, against a bar of 0.40 and 1.71 for predicting no change", "least_change_taken_as_resolved": "0.8 eV"}}, "failed": {"a barrier's change between two metals on one substrate": "an error of 0.44 eV, against a bar of 0.40 and 0.38 for predicting no change", "work of separation": "an error in a change of 1.04 J/m², against a bar of 0.45 and 0.54 for predicting no change"}}, "known_limit": "Against measurements of liquid metals on crystals with a gap, this method's works of separation did worse than predicting no change. They are those of ideal, clean faces, and can be many times the measured ones, above all on diamond, SiC and nitrides. Our DFT code often warns that a k-mesh, which is shifted off Γ, lacks the crystal's symmetry. For 107 bulk crystals with that warning, the HSE06 gaps were within 0.1 eV of VASP's. Its effect on the slabs is untested.", "warnings": ["Pb₂ZrTiO₆ is a small ordered cell, which stands for a crystal whose mixed atoms are usually disordered. Its gap and band edges may differ from a random one's by a few tenths of an eV.", "Nothing tests how far the two crystals would react in time, or whether this interface could be grown. Other faces, endings or oxygen contents can give very different values."], "caution": "Some of these results are doubtful; see the notes after them.", "substrate": {"formula": "Pb2ZrTiO6", "space_group": "I4mm", "lattice_lengths_A": [5.683, 5.683, 8.287], "face": "(110)", "cells_in_the_ending": 1, "outer_planes_before_relaxing": "ZrTiO₄, Pb₂O₂ at 2.0 Å", "on_the_relaxed_bare_face": "each element's outermost atom lies at a depth of 0.0 Å for O, 0.1 Å for Zr, 0.2 Å for Ti and 1.7 Å for Pb", "hse06_gap_eV": 3.11, "r2scan_rvv10_gap_without_spin_orbit_coupling_eV": 2.58, "spin_orbit_coupling_included": true, "bare_ionisation_energy_eV": 5.81, "bare_electron_affinity_eV": 2.7}, "film": {"formula": "Ag", "space_group": "Fm-3m", "lattice_lengths_A": [4.083, 4.083, 4.083], "face": "(100)", "cells_in_the_ending": 1, "outer_planes_before_relaxing": "Ag, Ag at 2.0 Å", "note": "The lattice lengths are the unstrained crystal's, and the bare levels the strained film's.", "bare_work_function_eV": 4.32}, "fit": "4 cells of Ag(100) on 1 of Pb₂ZrTiO₆(110), with [01-1] along [1-11], in 33.3 Å² and 74 atoms; the film is strained by +1.5% and −1.6% in the plane and +0.1% along its normal", "values": {"electron_barrier_eV": 0.43, "hole_barrier_eV": 2.68, "work_of_separation_J_per_m2": 1.06, "shortest_distance_across_A": 2.42, "interface_dipole_eV": 1.19}, "standard_errors": {}, "definitions": {"electron_barrier_eV": "The substrate's conduction edge less the Fermi level.", "hole_barrier_eV": "The Fermi level less the substrate's valence edge.", "work_of_separation_J_per_m2": "The energy to part the interface into two relaxed slabs, with the film still strained.", "shortest_distance_across_A": "The shortest distance between an atom of the substrate and one of the film.", "interface_dipole_eV": "How far joining raises the film's levels against the substrate's, from where a common vacuum level puts them."}, "search": ["the learned potential PET-MAD, with D3's dispersion, relaxed 32 placings of 2 pairs of endings, and has a work of separation of 1.12 J/m² for this one", "Pb₂ZrTiO₆ ends, before relaxing and in one cell of its face, in ZrTiO₄, Pb₂O₂ at 2.0 Å", "Pb₂ZrTiO₆'s indices are on its ordered cell's axes, and its (110) is the (100) face of its parent perovskite"], "other_endings": ["in the same DFT with Pb₂ZrTiO₆ ending in Pb₂O₂, ZrTiO₄ at 2.1 Å, which ranks 0.30 J/m² behind: electron barrier 0.83 eV, hole barrier 2.28 eV, dipole +1.01 eV and work of separation 0.76 J/m², with a bare ionisation energy of 5.60 eV for Pb₂ZrTiO₆ and Ag–O nearest across (its joined cell's furthest atom, of O, moved 0.48 Å)"], "bonding": "shortest distance across 2.42 Å (Ag–O, the film's atom first); contacts within 1.17 times their covalent radii and 0.7 Å of both atoms' shortest: Ag–O 3.0 per nm² at 2.42 Å, Ag–Zr 6.0 per nm² at 3.18 Å", "structure": {"cell_A": [[5.772, 0.0, 0.0], [-0.177, 5.769, 0.0], [0.0, 0.0, 44.8]], "symbols": "O Pb Pb O Zr Ti O O O O O Pb Pb O Zr Ti O O O O O Pb Pb O Zr Ti O O O O O Pb Pb O Zr Ti O O O O O Pb Pb O Zr Ti O O O O Ag Ag Ag Ag Ag Ag Ag Ag Ag Ag Ag Ag Ag Ag Ag Ag Ag Ag Ag Ag Ag Ag Ag Ag", "substrate_atoms": 50, "positions_from_the_learned_potential_A": [[4.8, 1.56, 7.08], [4.1, 3.86, 7.18], [1.29, 1.42, 7.11], [1.71, 3.7, 7.21], [4.5, 1.13, 9.08], [1.47, 4.09, 9.03], [3.43, 2.86, 9.13], [-0.03, 5.16, 8.97], [2.82, 5.53, 9.0], [0.63, 2.26, 9.18], [1.75, 3.92, 11.04], [1.43, 1.33, 11.19], [4.19, 4.09, 11.14], [4.72, 1.11, 11.17], [1.51, 4.14, 13.12], [4.49, 1.24, 13.12], [0.11, 5.5, 13.12], [3.18, 2.52, 13.12], [0.28, 2.45, 13.12], [3.16, 5.42, 13.12], [4.69, 1.05, 15.07], [4.25, 4.28, 15.13], [1.45, 1.39, 15.13], [1.72, 3.93, 15.19], [4.48, 1.25, 17.14], [1.52, 4.12, 17.14], [3.08, 2.61, 17.14], [0.2, 5.4, 17.14], [3.07, 5.33, 17.14], [0.36, 2.53, 17.14], [1.72, 3.93, 19.09], [1.45, 1.39, 19.15], [4.25, 4.28, 19.15], [4.69, 1.05, 19.21], [1.52, 4.12, 21.13], [4.48, 1.27, 21.15], [0.09, 5.45, 21.24], [3.19, 2.53, 21.15], [0.27, 2.44, 21.16], [3.14, 5.43, 21.17], [4.63, 1.08, 23.16], [4.38, 4.34, 23.16], [1.46, 1.33, 23.3], [1.68, 3.95, 23.2], [4.47, 1.26, 25.18], [1.54, 4.12, 25.01], [3.02, 2.62, 25.18], [0.19, 5.42, 25.07], [2.99, 5.39, 25.14], [0.29, 2.61, 25.13], [1.66, 1.19, 37.72], [0.18, 2.63, 35.71], [1.66, 1.19, 33.66], [0.18, 2.63, 31.63], [1.66, 1.19, 29.58], [0.18, 2.64, 27.59], [4.55, 1.19, 37.72], [3.06, 2.63, 35.71], [4.55, 1.19, 33.66], [3.06, 2.64, 31.62], [4.55, 1.2, 29.57], [3.05, 2.65, 27.59], [1.57, 4.08, 37.72], [0.09, 5.52, 35.71], [1.58, 4.08, 33.66], [0.09, 5.52, 31.63], [1.57, 4.08, 29.59], [0.08, 5.52, 27.56], [4.46, 4.08, 37.72], [2.97, 5.52, 35.71], [4.46, 4.08, 33.66], [2.98, 5.52, 31.63], [4.46, 4.08, 29.58], [2.97, 5.52, 27.6]], "relaxed_positions_A": [[4.8, 1.56, 7.08], [4.1, 3.86, 7.18], [1.29, 1.42, 7.11], [1.71, 3.7, 7.21], [4.5, 1.13, 9.08], [1.47, 4.09, 9.03], [3.43, 2.86, 9.13], [-0.03, 5.16, 8.97], [2.82, 5.53, 9.0], [0.63, 2.26, 9.18], [1.75, 3.92, 11.04], [1.43, 1.33, 11.19], [4.19, 4.09, 11.14], [4.72, 1.11, 11.17], [1.51, 4.14, 13.12], [4.49, 1.24, 13.12], [0.11, 5.5, 13.12], [3.18, 2.52, 13.12], [0.28, 2.45, 13.12], [3.16, 5.42, 13.12], [4.69, 1.05, 15.07], [4.25, 4.28, 15.13], [1.45, 1.39, 15.13], [1.72, 3.93, 15.19], [4.48, 1.25, 17.14], [1.52, 4.12, 17.14], [3.08, 2.61, 17.14], [0.2, 5.4, 17.14], [3.07, 5.33, 17.14], [0.36, 2.53, 17.14], [1.72, 3.93, 19.09], [1.45, 1.39, 19.15], [4.25, 4.28, 19.15], [4.69, 1.05, 19.21], [1.52, 4.13, 21.13], [4.49, 1.25, 21.15], [0.1, 5.48, 21.21], [3.19, 2.52, 21.14], [0.28, 2.44, 21.15], [3.15, 5.43, 21.14], [4.65, 1.08, 23.14], [4.32, 4.29, 23.24], [1.45, 1.33, 23.25], [1.71, 3.94, 23.21], [4.47, 1.27, 25.16], [1.52, 4.13, 25.02], [3.05, 2.64, 25.18], [0.19, 5.42, 25.07], [2.99, 5.4, 25.11], [0.29, 2.61, 25.11], [1.65, 1.2, 37.76], [0.16, 2.64, 35.75], [1.65, 1.2, 33.7], [0.16, 2.64, 31.66], [1.65, 1.2, 29.63], [0.18, 2.66, 27.61], [4.54, 1.2, 37.76], [3.05, 2.64, 35.75], [4.54, 1.2, 33.7], [3.05, 2.64, 31.66], [4.54, 1.21, 29.58], [3.03, 2.66, 27.61], [1.56, 4.09, 37.76], [0.08, 5.53, 35.75], [1.56, 4.09, 33.7], [0.07, 5.53, 31.66], [1.56, 4.09, 29.61], [0.07, 5.54, 27.59], [4.45, 4.09, 37.76], [2.96, 5.53, 35.75], [4.45, 4.09, 33.7], [2.97, 5.53, 31.66], [4.45, 4.09, 29.63], [2.95, 5.52, 27.61]], "largest_force_eV_per_A": 0.023}, "notes_on_the_results": {"warnings": ["The comparison with measurements had no search of the whole zone, and took every spin–orbit shift from r²SCAN, so it doesn't test how the edges of Pb₂ZrTiO₆ are found here."]}, "run_times": ["structure search with the learned potential PET-MAD and D3 (74 atoms): 235 s on 16 vCPUs (AMD EPYC).", "r²SCAN+rVV10 potentials and edges of a bulk crystal in our DFT code (10 atoms): 7 s on 16 vCPUs (AMD EPYC).", "HSE06 band edges of a bulk crystal in our DFT code (10 atoms): 39 s on 16 vCPUs (Intel Xeon).", "r²SCAN+rVV10 relaxation of a slab in our DFT code, 5 runs (24 to 74 atoms): 35 to 434 s each on 16 vCPUs (AMD EPYC, Intel Xeon).", "r²SCAN+rVV10 single point of a slab in our DFT code, 5 runs (24 to 74 atoms): 17 to 283 s each on 16 vCPUs (AMD EPYC, Intel Xeon).", "HSE06 band edges of Pb₂ZrTiO₆, at listed points and over the zone, in our DFT code (10 atoms): 21 s on 16 vCPUs (AMD EPYC).", "HSE06 band edges of Pb₂ZrTiO₆ over the zone, without and with spin–orbit coupling, each started from r²SCAN, in our DFT code (10 atoms): 351 s on 16 vCPUs (Intel Xeon)."]}